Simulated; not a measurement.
{"material": "Pnma LaGaO₃(001) on P-4m2 CdZnTe₂(100) [zincblende (110)]", "family": "junctions of semiconductors and insulators", "design": {"substrate": "CdZnTe2", "film": "LaGaO3", "fit": 1}, "method": "One abrupt interface between two stoichiometric slabs in vacuum, at 0 K, with the film strained to the substrate. Indices are on the axes of each space group's standard setting. Each crystal was relaxed beforehand in r²SCAN+rVV10 in VASP. The learned potential PET-MAD ranked its faces and endings, and with D3 chose the arrangement, and but for magnetic metals and some other magnets set the film's thinning and inner displacements and each slab's far face, which DFT holds as they are. r²SCAN+rVV10 in our DFT code (PAW, 480 eV, dipole correction) relaxed up to 6 Å on each side of the interface, and the same atoms of each slab alone, for up to three pairs of endings. The values are those of the pair with the highest work of separation less the cost of its two cuts, which is the potential's less what the bare slabs gain in DFT. Band edges are those of the unstrained bulk crystals in HSE06, plus any spin–orbit shift from r²SCAN in VASP, lined up by the atoms' potentials in each slab's middle, and followed to the interface along any field there.", "check_against_measurements": {"summary": "The valence offsets were compared with published measurements on 103 pairs, whatever face was measured, and the conduction offsets on 40, many of them derived from measured gaps. They were 0.91 and 0.93 eV off (root mean square). Half of the valence offsets were within 0.38 eV, but 19 missed by over 1 eV, and the worst by 3.9 eV. Sorted afterwards, those with a face that is said to be made neutral by a partly filled plane, or with a warning of a field, did no better than predicting no change, and those with a gap of over 6 eV were about 1.2 eV off. The work and the dipole are unchecked. About a fifth of the library was added after this comparison: most of its magnets, ordered alloys and semimetals, every crystal of over 24 atoms, and those with Pr, Nd or a noble gas.", "properties": {"valence offset": {"bar": "missed, with a mean error in a change of 0.92 eV, against a bar of 0.35 and 1.76 for predicting no change", "least_change_taken_as_resolved": "0.95 eV"}, "conduction offset": {"bar": "missed, with a mean error in a change of 0.70 eV, against a bar of 0.35 and 1.42 for predicting no change", "least_change_taken_as_resolved": "0.95 eV"}}}, "warnings": ["Under this face, CdZnTe₂'s ordered cell has planes with unlike shares of Cd and Zn, where a random alloy's are alike. So its bare levels and the values belong to this ordering and ending, and needn't be the alloy's.", "CdZnTe₂ is a small ordered cell, which stands for a crystal whose mixed atoms are usually disordered. Its gap and band edges may differ from a random one's by a few tenths of an eV.", "Nothing tests how far the two crystals would react in time, or whether this interface could be grown. Other faces, endings or oxygen contents can give very different values."], "caution": "Some of these results are doubtful; see the notes after them.", "substrate": {"formula": "CdZnTe2", "space_group": "P-4m2", "lattice_lengths_A": [4.431, 4.431, 6.381], "face": "(100)", "cells_in_the_ending": 1, "outer_planes_before_relaxing": "ZnTe, CdTe at 2.2 Å", "on_the_relaxed_bare_face": "each element's outermost atom lies at a depth of 0.0 Å for Te, 0.8 Å for Zn and 2.3 Å for Cd", "hse06_gap_eV": 1.53, "r2scan_rvv10_gap_without_spin_orbit_coupling_eV": 1.36, "spin_orbit_coupling_included": true, "bare_ionisation_energy_eV": 5.42, "bare_electron_affinity_eV": 3.89}, "film": {"formula": "LaGaO3", "space_group": "Pnma", "lattice_lengths_A": [5.491, 7.771, 5.51], "face": "(001)", "cells_in_the_ending": 1, "outer_planes_before_relaxing": "O₂, O at 1.1 Å, La₂Ga₂ at 1.5 Å, O at 1.9 Å (the cut goes through a plane of O₄, and leaves it partly filled, with O₂)", "on_the_relaxed_bare_face": "each element's outermost atom lies at a depth of 0.0 Å for O, 0.9 Å for La and 1.0 Å for Ga", "note": "The lattice lengths are the unstrained crystal's, and the bare levels the strained film's.", "hse06_gap_eV": 5.5, "r2scan_rvv10_gap_without_spin_orbit_coupling_eV": 4.46, "spin_orbit_coupling_included": true, "bare_ionisation_energy_eV": 7.59, "bare_electron_affinity_eV": 2.08}, "fit": "2 cells of LaGaO₃(001) on 3 of CdZnTe₂(100), with [010] along [011], in 84.8 Å² and 200 atoms; the film is strained by +0.6% and −1.2% in the plane and +0.3% along its normal", "values": {"valence_offset_eV": -2.78, "conduction_offset_eV": 1.19, "work_of_separation_J_per_m2": 0.72, "shortest_distance_across_A": 1.95, "interface_dipole_eV": -0.62, "alignment": "straddling (type I), with the lower conduction edge in CdZnTe₂ and the higher valence edge in CdZnTe₂"}, "standard_errors": {}, "definitions": {"valence_offset_eV": "The film's valence edge less the substrate's.", "conduction_offset_eV": "The film's conduction edge less the substrate's.", "work_of_separation_J_per_m2": "The energy to part the interface into two relaxed slabs, with the film still strained.", "shortest_distance_across_A": "The shortest distance between an atom of the substrate and one of the film.", "interface_dipole_eV": "How far joining raises the film's levels against the substrate's, from where a common vacuum level puts them."}, "search": ["the learned potential PET-MAD, with D3's dispersion, relaxed 64 placings of 4 pairs of endings, and has a work of separation of 0.79 J/m² for this one", "CdZnTe₂ ends, before relaxing and in one cell of its face, in ZnTe, CdTe at 2.2 Å", "LaGaO₃ ends, before relaxing and in one cell of its face, in O₂, O at 1.1 Å, La₂Ga₂ at 1.5 Å, O at 1.9 Å (the cut goes through a plane of O₄, and leaves it partly filled, with O₂)", "CdZnTe₂'s indices are on its ordered cell's axes, and its (100) is the (110) face of its parent zincblende"], "other_endings": ["in the same DFT with CdZnTe₂ ending in CdTe, ZnTe at 2.2 Å, which ranks 0.06 J/m² behind: valence offset −2.81 eV, conduction offset +1.17 eV, dipole −0.53 eV and work of separation 0.66 J/m², with a bare ionisation energy of 5.31 eV for CdZnTe₂ and O–Cd nearest across (its joined cell's furthest atom, of O, moved 0.71 Å)", "in the same DFT with LaGaO₃ ending in O₂, O at 0.9 Å, La₂Ga₂ at 1.2 Å, O at 1.6 Å (the cut goes through a plane of O₄, and leaves it partly filled, with O₂), which ranks 0.17 J/m² behind: valence offset −2.91 eV, conduction offset +1.07 eV, dipole −0.84 eV and work of separation 0.58 J/m², with a bare ionisation energy of 7.49 eV for LaGaO₃ and O–Zn nearest across (its joined cell's furthest atom, of O, moved 1.16 Å; less sure, for the start of a reaction or of mixing)"], "bonding": "shortest distance across 1.95 Å (O–Zn, the film's atom first); contacts within 1.17 times their covalent radii and 0.7 Å of both atoms' shortest: O–Zn 3.5 per nm² at 1.95–2.01 Å, Ga–Te 2.4 per nm² at 2.94–3.00 Å, La–Te 3.5 per nm² at 3.20–3.48 Å", "structure": {"cell_A": [[4.431, 6.381, 0.0], [-8.861, 6.381, 0.0], [0.0, 0.0, 53.76]], "symbols": "Cd Te Zn Te Cd Te Zn Te Cd Te Zn Te Cd Te Zn Te Cd Te Zn Te Cd Te Zn Te Cd Te Zn Te Cd Te Zn Te Cd Te Zn Te Cd Te Zn Te Cd Te Zn Te Cd Te Zn Te Cd Te Zn Te Cd Te Zn Te Cd Te Zn Te O O O La Ga Ga La O O O O O O La Ga Ga La O O O O O O La Ga Ga La O O O O O O La Ga Ga La O O O O O O La Ga Ga La O O O O O O La Ga Ga La O O O O O O La Ga Ga La O O O O O O La Ga Ga La O O O O O O La Ga Ga La O O O O O O La Ga Ga La O O O O O O La Ga Ga La O O O O O O La Ga Ga La O O O O O O La Ga Ga La O O O O O O La Ga Ga La O O O", "substrate_atoms": 60, "positions_from_the_learned_potential_A": [[-4.43, 5.92, 7.35], [-2.22, 10.85, 6.63], [-2.22, 9.61, 8.94], [-4.43, 8.13, 9.0], [-4.43, 6.38, 11.2], [-2.22, 11.03, 11.2], [-2.22, 9.57, 13.41], [-4.43, 8.11, 13.41], [-4.43, 6.38, 15.63], [-2.22, 11.03, 15.63], [-2.22, 9.57, 17.85], [-4.43, 8.11, 17.85], [-4.43, 6.38, 20.06], [-2.22, 11.03, 20.06], [-2.19, 9.5, 22.22], [-4.44, 8.1, 22.3], [-4.36, 6.34, 24.5], [-2.2, 11.08, 24.34], [-2.31, 9.72, 26.53], [-4.41, 8.04, 26.75], [-4.43, 12.3, 7.35], [2.21, 4.46, 6.63], [2.21, 3.23, 8.94], [-0.0, 1.75, 9.0], [0.0, 0.0, 11.2], [2.22, 4.65, 11.2], [2.22, 3.19, 13.41], [0.0, 1.73, 13.41], [0.0, 0.0, 15.63], [2.22, 4.65, 15.63], [2.22, 3.19, 17.85], [0.0, 1.73, 17.85], [0.0, 0.0, 20.06], [2.22, 4.65, 20.06], [2.19, 3.19, 22.27], [-0.04, 1.79, 22.16], [-4.51, 12.59, 24.12], [2.14, 4.61, 24.49], [-6.72, 9.25, 26.48], [-0.01, 1.49, 26.29], [-0.0, 5.92, 7.35], [-2.22, 4.46, 6.63], [-2.22, 3.23, 8.94], [-0.0, 8.13, 9.0], [0.0, 6.38, 11.2], [-2.22, 4.65, 11.2], [-2.22, 3.19, 13.41], [-0.0, 8.11, 13.41], [0.0, 6.38, 15.63], [-2.22, 4.65, 15.63], [-2.22, 3.19, 17.85], [-0.0, 8.11, 17.85], [0.0, 6.38, 20.06], [-2.22, 4.65, 20.06], [-2.23, 3.26, 22.34], [0.04, 8.09, 22.32], [0.02, 6.48, 24.65], [-2.14, 4.68, 24.6], [-2.03, 3.11, 26.79], [-0.03, 8.34, 26.79], [-4.05, 6.94, 47.1], [4.15, 5.98, 47.13], [-4.64, 9.71, 46.43], [-4.43, 4.88, 46.09], [-3.55, 11.38, 46.07], [-5.3, 7.98, 46.1], [2.24, 4.85, 46.19], [-6.69, 6.69, 45.94], [-4.48, 7.65, 44.46], [-2.24, 10.33, 45.17], [-6.65, 9.2, 44.72], [-4.41, 11.9, 44.43], [-0.08, 1.78, 43.67], [-4.47, 9.75, 43.33], [-1.14, 9.78, 43.29], [-3.38, 6.6, 43.31], [-6.7, 6.68, 43.34], [-2.28, 8.25, 42.98], [-4.67, 7.16, 41.91], [-2.25, 10.9, 42.13], [-6.92, 8.79, 41.84], [-4.42, 12.5, 41.79], [-4.51, 9.81, 40.94], [-4.55, 5.06, 40.58], [-3.37, 11.38, 40.55], [-5.58, 8.19, 40.55], [2.25, 4.93, 40.52], [-6.66, 6.56, 40.16], [-4.24, 7.58, 39.26], [-2.32, 10.25, 39.31], [-6.46, 9.17, 39.07], [-4.53, 11.85, 39.02], [-0.01, 1.78, 38.17], [-4.4, 9.72, 37.81], [-1.15, 9.78, 37.78], [-3.37, 6.59, 37.78], [-6.77, 6.65, 37.76], [-2.29, 8.21, 37.39], [-4.7, 7.2, 36.49], [-2.2, 10.9, 36.54], [-6.92, 8.79, 36.31], [-4.42, 12.5, 36.26], [-4.51, 9.81, 35.41], [-4.55, 5.06, 35.05], [-3.37, 11.38, 35.02], [-5.58, 8.19, 35.02], [2.25, 4.93, 34.99], [-6.66, 6.56, 34.63], [-4.34, 7.62, 33.56], [-2.28, 10.23, 33.82], [-6.54, 9.23, 33.68], [-4.47, 11.85, 33.46], [0.01, 1.75, 32.56], [-4.45, 9.74, 32.24], [-1.15, 9.79, 32.27], [-3.34, 6.57, 32.22], [-6.68, 6.64, 32.22], [-2.16, 8.16, 31.87], [-4.41, 7.21, 30.63], [-2.27, 10.82, 31.11], [-6.6, 8.79, 31.08], [-4.52, 12.38, 30.64], [-4.46, 9.84, 29.71], [-4.48, 5.15, 29.26], [-3.23, 11.35, 29.56], [-5.69, 8.31, 29.45], [2.18, 5.03, 29.63], [-6.69, 6.64, 29.33], [-2.11, 10.46, 28.33], [1.91, 3.03, 28.44], [0.38, 3.75, 47.1], [-0.28, 9.17, 47.13], [-0.21, 6.52, 46.43], [-0.0, 1.69, 46.09], [0.88, 8.19, 46.07], [-0.87, 4.79, 46.1], [-2.19, 8.04, 46.19], [-2.26, 3.5, 45.94], [-0.05, 4.46, 44.46], [2.19, 7.14, 45.17], [-2.22, 6.01, 44.72], [0.02, 8.71, 44.43], [-4.51, 4.97, 43.67], [-0.04, 6.56, 43.33], [3.29, 6.59, 43.29], [1.05, 3.4, 43.31], [-2.27, 3.49, 43.34], [2.15, 5.06, 42.98], [-0.24, 3.97, 41.91], [2.18, 7.71, 42.13], [-2.49, 5.6, 41.84], [0.01, 9.31, 41.79], [-0.08, 6.62, 40.94], [-0.12, 1.87, 40.58], [1.06, 8.19, 40.55], [-1.15, 4.99, 40.55], [-2.18, 8.12, 40.52], [-2.23, 3.37, 40.16], [0.19, 4.39, 39.26], [2.11, 7.06, 39.31], [-2.03, 5.98, 39.07], [-0.1, 8.66, 39.02], [-4.44, 4.97, 38.17], [0.03, 6.53, 37.81], [3.28, 6.59, 37.78], [1.06, 3.4, 37.78], [-2.34, 3.46, 37.76], [2.14, 5.02, 37.39], [-0.27, 4.01, 36.49], [2.23, 7.71, 36.54], [-2.49, 5.6, 36.31], [0.01, 9.31, 36.26], [-0.08, 6.62, 35.41], [-0.12, 1.87, 35.05], [1.06, 8.19, 35.02], [-1.15, 4.99, 35.02], [-2.18, 8.12, 34.99], [-2.23, 3.37, 34.63], [0.07, 4.38, 33.63], [2.18, 7.09, 33.85], [-2.11, 6.05, 33.67], [-0.02, 8.69, 33.42], [-4.5, 5.0, 32.58], [-0.03, 6.51, 32.29], [3.28, 6.6, 32.29], [1.07, 3.38, 32.26], [-2.27, 3.4, 32.28], [2.13, 5.04, 32.01], [-0.08, 3.93, 30.75], [2.1, 7.7, 31.16], [-2.33, 5.41, 31.07], [0.04, 9.32, 30.35], [-0.05, 6.49, 29.82], [-0.05, 1.79, 29.46], [1.13, 8.03, 29.47], [-1.31, 5.09, 29.51], [-2.24, 8.2, 29.45], [-1.87, 3.44, 28.75], [2.43, 7.03, 28.6], [-2.52, 6.12, 28.49]], "relaxed_positions_A": [[-4.43, 5.92, 7.35], [-2.22, 10.85, 6.63], [-2.22, 9.61, 8.94], [-4.43, 8.13, 9.0], [-4.43, 6.38, 11.2], [-2.22, 11.03, 11.2], [-2.22, 9.57, 13.41], [-4.43, 8.11, 13.41], [-4.43, 6.38, 15.63], [-2.22, 11.03, 15.63], [-2.22, 9.57, 17.85], [-4.43, 8.11, 17.85], [-4.43, 6.38, 20.06], [-2.22, 11.03, 20.06], [-2.18, 9.49, 22.22], [-4.43, 8.09, 22.31], [-4.36, 6.34, 24.51], [-2.21, 11.09, 24.33], [-2.32, 9.76, 26.53], [-4.41, 8.05, 26.76], [-4.43, 12.3, 7.35], [2.21, 4.46, 6.63], [2.21, 3.23, 8.94], [-0.0, 1.75, 9.0], [0.0, 0.0, 11.2], [2.22, 4.65, 11.2], [2.22, 3.19, 13.41], [0.0, 1.73, 13.41], [0.0, 0.0, 15.63], [2.22, 4.65, 15.63], [2.22, 3.19, 17.85], [0.0, 1.73, 17.85], [0.0, 0.0, 20.06], [2.22, 4.65, 20.06], [2.2, 3.19, 22.28], [-0.04, 1.8, 22.15], [-4.53, 12.58, 24.07], [2.13, 4.61, 24.51], [-6.74, 9.21, 26.48], [-0.01, 1.42, 26.3], [-0.0, 5.92, 7.35], [-2.22, 4.46, 6.63], [-2.22, 3.23, 8.94], [-0.0, 8.13, 9.0], [0.0, 6.38, 11.2], [-2.22, 4.65, 11.2], [-2.22, 3.19, 13.41], [0.0, 8.11, 13.41], [0.0, 6.38, 15.63], [-2.22, 4.65, 15.63], [-2.22, 3.19, 17.85], [0.0, 8.11, 17.85], [0.0, 6.38, 20.06], [-2.22, 4.65, 20.06], [-2.24, 3.28, 22.35], [0.04, 8.08, 22.33], [0.01, 6.47, 24.65], [-2.14, 4.67, 24.63], [-2.02, 3.06, 26.8], [-0.03, 8.34, 26.78], [-4.05, 6.95, 47.1], [4.16, 5.99, 47.13], [-4.64, 9.72, 46.44], [-4.43, 4.88, 46.09], [-3.54, 11.38, 46.07], [-5.3, 7.99, 46.11], [2.25, 4.85, 46.19], [-6.69, 6.69, 45.94], [-4.47, 7.66, 44.46], [-2.24, 10.33, 45.17], [-6.65, 9.21, 44.72], [-4.4, 11.9, 44.44], [-0.07, 1.79, 43.67], [-4.46, 9.76, 43.33], [-1.13, 9.79, 43.29], [-3.38, 6.6, 43.31], [-6.7, 6.68, 43.35], [-2.28, 8.25, 42.98], [-4.67, 7.16, 41.91], [-2.25, 10.9, 42.13], [-6.92, 8.8, 41.84], [-4.41, 12.5, 41.79], [-4.5, 9.81, 40.94], [-4.55, 5.06, 40.58], [-3.36, 11.38, 40.55], [-5.58, 8.19, 40.55], [2.25, 4.94, 40.52], [-6.65, 6.57, 40.16], [-4.24, 7.58, 39.26], [-2.32, 10.26, 39.31], [-6.46, 9.18, 39.08], [-4.53, 11.85, 39.03], [-0.01, 1.78, 38.18], [-4.39, 9.72, 37.81], [-1.15, 9.78, 37.79], [-3.36, 6.59, 37.79], [-6.77, 6.66, 37.76], [-2.29, 8.21, 37.4], [-4.7, 7.2, 36.49], [-2.2, 10.91, 36.54], [-6.92, 8.8, 36.31], [-4.41, 12.5, 36.27], [-4.5, 9.81, 35.41], [-4.55, 5.06, 35.05], [-3.36, 11.38, 35.02], [-5.58, 8.19, 35.02], [2.25, 4.94, 35.0], [-6.65, 6.57, 34.63], [-4.33, 7.62, 33.57], [-2.27, 10.23, 33.83], [-6.53, 9.24, 33.69], [-4.47, 11.86, 33.47], [0.01, 1.76, 32.58], [-4.45, 9.75, 32.25], [-1.14, 9.79, 32.26], [-3.34, 6.58, 32.23], [-6.67, 6.63, 32.22], [-2.17, 8.17, 31.87], [-4.42, 7.2, 30.65], [-2.27, 10.83, 31.13], [-6.61, 8.78, 31.09], [-4.51, 12.4, 30.65], [-4.46, 9.84, 29.74], [-4.49, 5.15, 29.26], [-3.23, 11.36, 29.57], [-5.69, 8.31, 29.46], [2.18, 5.04, 29.6], [-6.68, 6.64, 29.35], [-2.12, 10.46, 28.34], [1.91, 3.03, 28.45], [0.38, 3.76, 47.1], [-0.27, 9.18, 47.13], [-0.21, 6.53, 46.44], [0.0, 1.69, 46.09], [0.89, 8.19, 46.07], [-0.86, 4.8, 46.11], [-2.18, 8.04, 46.19], [-2.26, 3.5, 45.94], [-0.04, 4.47, 44.46], [2.19, 7.14, 45.17], [-2.22, 6.02, 44.72], [0.03, 8.71, 44.44], [-4.5, 4.98, 43.67], [-0.03, 6.57, 43.33], [3.3, 6.6, 43.29], [1.05, 3.41, 43.31], [-2.27, 3.49, 43.35], [2.15, 5.06, 42.98], [-0.24, 3.97, 41.91], [2.18, 7.71, 42.13], [-2.49, 5.61, 41.84], [0.02, 9.31, 41.79], [-0.07, 6.62, 40.94], [-0.12, 1.87, 40.58], [1.07, 8.19, 40.55], [-1.15, 5.0, 40.55], [-2.18, 8.13, 40.52], [-2.22, 3.38, 40.16], [0.19, 4.39, 39.26], [2.11, 7.07, 39.31], [-2.02, 5.99, 39.08], [-0.1, 8.66, 39.03], [-4.44, 4.97, 38.18], [0.04, 6.53, 37.81], [3.28, 6.59, 37.79], [1.07, 3.4, 37.79], [-2.33, 3.47, 37.76], [2.14, 5.02, 37.4], [-0.27, 4.01, 36.49], [2.23, 7.72, 36.54], [-2.49, 5.61, 36.31], [0.02, 9.31, 36.27], [-0.07, 6.62, 35.41], [-0.12, 1.87, 35.05], [1.07, 8.19, 35.02], [-1.15, 5.0, 35.02], [-2.18, 8.13, 35.0], [-2.22, 3.38, 34.63], [0.08, 4.39, 33.64], [2.18, 7.08, 33.86], [-2.11, 6.06, 33.68], [-0.02, 8.68, 33.43], [-4.49, 5.0, 32.61], [-0.02, 6.51, 32.29], [3.28, 6.6, 32.29], [1.08, 3.39, 32.26], [-2.28, 3.4, 32.28], [2.14, 5.04, 32.0], [-0.09, 3.93, 30.75], [2.1, 7.71, 31.17], [-2.32, 5.42, 31.09], [0.03, 9.33, 30.4], [-0.04, 6.49, 29.83], [-0.05, 1.81, 29.47], [1.13, 8.05, 29.47], [-1.31, 5.08, 29.52], [-2.25, 8.2, 29.46], [-1.91, 3.44, 28.77], [2.43, 7.05, 28.62], [-2.52, 6.12, 28.51]], "largest_force_eV_per_A": 0.014}, "notes_on_the_results": {"warnings": ["LaGaO₃'s bare levels, and so the dipole, are those of its partly filled plane, and may be far from a real surface's. So may the line-up, where the crystals hardly bond."]}, "run_times": ["structure search with the learned potential PET-MAD and D3 (200 atoms): 599 s on 16 vCPUs (AMD EPYC).", "r²SCAN+rVV10 potentials and edges of a bulk crystal in our DFT code, 2 runs (4 to 20 atoms): 5 to 6 s each on 16 vCPUs (AMD EPYC).", "HSE06 band edges of a bulk crystal in our DFT code (4 atoms): 8 s on 16 vCPUs (AMD EPYC).", "HSE06 band edges of a bulk crystal in our DFT code (20 atoms): 12 s on 60 vCPUs (AMD EPYC).", "r²SCAN+rVV10 relaxation of a slab in our DFT code, 7 runs (60 to 200 atoms): 35 to 1,113 s each on 16 vCPUs (AMD EPYC, Intel Xeon).", "r²SCAN+rVV10 single point of a slab in our DFT code, 7 runs (60 to 200 atoms): 71 to 673 s each on 16 vCPUs (AMD EPYC, Intel Xeon)."]}